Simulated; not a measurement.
{"series": "Ti in place of Mo at the dislocations of Mo", "what_changes": "the dislocation", "about": "These values are gathered from the members' own records, and the series may have further members that aren't given here. A pair of members is compared in the methods that have both. The methods disagree on it if two put it in opposite orders, each by more than any stated margin, and it's otherwise too close to tell if one is within that margin. Signs are counted likewise. A percentage is null where the mean size is within the margin. Agreement between methods doesn't show that they're right.", "quantities": [{"quantity": "the binding energy at the best place found, in eV (positive for attraction)", "methods_and_checks": ["Plane-wave PAW DFT, on periodic arrays of dislocations 1 to 4 nm apart. PBEsol relaxed the structures, or RPBE those of Fe, Co and Ni, and the other methods are single points. This kind of calculation narrowly missed its check against measurements. r²SCAN gave 9 of 13 bindings within a factor of 1.5 (median error 18%), while H in Al, N in Fe, O in Ta and Ag in Al were 36 to 70% too weak. Differences between like cases had 13 of 16 signs right, but a median error of 53%, where 50% was allowed. That covers only the hosts Al, Fe, Ni, Cu, Ag, Ta and W."], "members": [{"member": "1/2⟨111⟩ edge dislocation", "PBEsol": 0.1, "r²SCAN": 0.14, "RPBE": 0.14}, {"member": "1/2⟨111⟩ screw dislocation", "note": "Its record lists doubts.", "PBEsol": 0.01, "r²SCAN": 0.04, "RPBE": 0.03}, {"member": "1/2⟨111⟩ 71° mixed dislocation", "note": "Its record lists doubts.", "PBEsol": 0.02, "r²SCAN": 0.03, "RPBE": 0.02}, {"member": "⟨100⟩ edge dislocation", "PBEsol": 0.04, "r²SCAN": 0.05, "RPBE": 0.06}], "agreement": {"margin": 0.03, "all methods": {"on_each_member's_sign": {"agree": 2, "disagree": 0, "too_close_to_tell": 2}, "on_each_pair's_order": {"agree": 3, "disagree": 0, "too_close_to_tell": 3}}, "r²SCAN against PBEsol": {"on_each_member's_sign": {"agree": 2, "disagree": 0, "too_close_to_tell": 2}, "on_each_pair's_order": {"agree": 3, "disagree": 0, "too_close_to_tell": 3}, "mean_difference": 0.0225, "mean_absolute_difference_as_percent_of_the_mean_size": 52.9, "mean_absolute_difference_in_changes_between_members_as_percent_of_their_mean_size": 37.9}, "RPBE against PBEsol": {"on_each_member's_sign": {"agree": 2, "disagree": 0, "too_close_to_tell": 2}, "on_each_pair's_order": {"agree": 3, "disagree": 0, "too_close_to_tell": 3}, "mean_difference": 0.02, "mean_absolute_difference_as_percent_of_the_mean_size": 47.1, "mean_absolute_difference_in_changes_between_members_as_percent_of_their_mean_size": 41.4}}}]}